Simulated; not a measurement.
{"step": "CH4* → CH3* + H*", "face": "Ru(10-11)", "method": "r²SCAN+rVV10 single points in two plane-wave PAW programs, our DFT code and VASP 6.6.1 (at 600 eV, mostly on its GW or hard potentials, with real-space projectors and from a rough start in RPBE), on a saddle and the minima on its two sides, as rev-vdW-DF2 made them from a learned potential's path. They share the slab of 56 atoms, the k-mesh and the smearing. Both values are without spin, so that they can be compared. rev-vdW-DF2 found no moment at the saddle, though r²SCAN may have a lower, magnetic state. The minima needn't be the lowest states of the reactants and products, and a star marks what is adsorbed. This tests the programs, and says nothing of the functional's own error.", "bonded": {"before": "no bond to the slab", "top": "C to 1 Ru; H to 1 Ru", "after": "C to 3 Ru; H to 2 Ru"}, "top_above_the_minimum_before_it_eV": {"our DFT code": 0.576, "VASP": 0.572, "difference": "0.004 eV, 0.7% of their mean size"}, "top_above_the_minimum_after_it_eV": {"our DFT code": 1.325, "VASP": 1.325, "difference": "0.000 eV, 0.0% of their mean size"}, "run_times": ["r²SCAN+rVV10 single point on a slab in our DFT code, with a search for lower electronic states, 3 runs (61 atoms): 116 to 256 s each on 16 vCPUs (AMD EPYC, Intel Xeon)."]}